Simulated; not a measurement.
{"property": "cleavage with guests", "host": "Cu", "host_structure": "fcc", "plane": "(1 1 1)", "guest": "H between sites", "coverage": "18.09 per nm², which is 1 in 1 of the plane's own cells", "series": ["The cleavage of fcc Cu on (1 1 1), with guests between sites, 1 in 1 cell", "The cleavage of fcc Cu on (1 1 1), with H between sites"], "definition": "The guests lie in an ordered sheet at the cut. The work of separation is the energy to part the crystal at a cut, per unit area, and so is the sum of the two new faces' energies. The rigid one moves the two sides apart with no atom relaxed, and the traction is its slope with the opening. The relaxed work's change for each guest is the guest's energy on the new face less that in the crystal, which is the segregation energy in Rice and Wang's theory of embrittlement. A negative one weakens the crystal. The number of guests is fixed, as in a fast fracture, and every cell is neutral. The relaxed work takes them from their lowest form in the crystal to their lowest on a face, and the rigid one parts the crystal as it has relaxed around them. The rigid values are those of one cut. The cut one layer further along, or one that leaves the guests on the other half, can be weaker. Other defects of the same atoms in the crystal, such as a guest on a host atom's site, with that atom pushed out, weren't searched, and may be lower. The z axis is the plane's normal, so a slab's upper face is (1 1 1).", "method": "r²SCAN in VASP 6.6.1 (a patched build), on 7 sites that are 14.4 Å thick, in a cell of 2.53 × 2.53 Å at 60°, with about 12.5 Å of vacuum once they're apart. The learned potential PET-MAD ranked the plane's cuts, of which r²SCAN's lowest was taken, and searched the clean faces for a reconstruction in this cell. It then relaxed the guest from a grid over the faces and from just under them, and from the crystal's empty spheres near the cut, in 136 relaxations. r²SCAN relaxed the lowest forms, and every value and structure here is DFT's. In the crystal the plane's lattice and the cell's lean were held, and its height relaxed on the coarser mesh, so the traction at no opening isn't quite zero. The guest was given no moment of its own in its relaxations. Proposed forms in which a layer peels off, or a whole dense plane of a clean face slides onto other sites, were left out, since in a metastable crystal they begin another phase. The slab's middle, with 1 of its atoms, was held as in the crystal. The rest was relaxed on 144 k-points, and the energy is on 432 k-points, with Methfessel–Paxton smearing of 0.3 eV and, where its faces differ, a dipole correction. A relaxation had that only if the slab has a gap and its two vacuum levels differ by over 1 eV. The closed cell has the same points in the plane, and its cut was opened by lengthening its third vector, with fewer points along that as it opens, which can move the curve's tail by up to 3% of the work. All values are from plane waves to 600 eV and the PAW datasets Cu_GW and H_GW. Stresses were corrected for the basis's Pulay stress. The clean cells were run without spin. PBEsol, RPBE and r²SCAN+rVV10 repeated the key energies, and the traction at r²SCAN's peak, as single points on its structures, strained to their own lattices, but for r²SCAN+rVV10, which is on r²SCAN's. The other functionals had the starting moments of r²SCAN's magnetic states, and tried no others. Bader's charges are from critic2. Neighbours are listed out to 3.08 Å, or to 1.22 times the nearest one's distance if that is more, and gaps are those on the k-mesh. There is no spin–orbit coupling, zero-point motion or temperature.", "known_errors": "On the cases calculated so far, the main method passed its check against published measurements, most of them taken from abstracts or at second hand: against hydrogen's measured heats of adsorption on metals, less those of solution, the sign was right in 16 of 16. The size was off by 27% (0.19 eV) at the median of 16, and typically 1.3 times the measured one, and the order was right in 96% of the pairs whose measurements differ by over 30%. In a few tests, a finer k-mesh, a thicker slab or single points in a second code, our DFT code, moved a guest's change in the relaxed work by about 0.01 eV, or under 1% of its cell's work. A harder search of 9 random cases moved none by over 0.01 eV. Those forms are included, but a face, or a guest on a site, may have a lower one too. The changes in the rigid work and the traction depend far more on the guest's form, and on how it lies to the cut: with N in AlN, two equally low forms give the first as 0.0 and −1.0 eV. ", "change_in_the_relaxed_work_eV_per_guest": {"r2SCAN": -0.64, "PBEsol": -0.57, "RPBE": -0.55, "r2SCAN+rVV10": -0.63}, "agreement_on_that_change": "The methods agree on the sign. They span 0.09 eV, or 15% of their mean size.", "change_in_the_relaxed_work_percent": {"r2SCAN": -58.6, "PBEsol": -50.8, "RPBE": -67.5, "r2SCAN+rVV10": -49.3}, "change_in_the_rigid_work_eV_per_guest": {"r2SCAN": -0.36, "PBEsol": -0.34, "RPBE": -0.25, "r2SCAN+rVV10": -0.36}, "change_in_the_peak_traction_percent": {"r2SCAN": -27.6, "PBEsol": -24.1, "RPBE": -20.1, "r2SCAN+rVV10": -26.7}, "agreement_on_the_traction's_change": "The methods agree on the sign. They span 7.5 percentage points, or 30% of their mean size.", "relaxed_work_of_separation_J_per_m2": {"with_guests": {"r2SCAN": 1.301, "PBEsol": 1.619, "RPBE": 0.723, "r2SCAN+rVV10": 1.889}, "clean": {"r2SCAN": 3.14, "PBEsol": 3.29, "RPBE": 2.23, "r2SCAN+rVV10": 3.73}}, "peak_traction_GPa": {"with_guests": {"r2SCAN": 16.1, "PBEsol": 18.0, "RPBE": 13.8, "r2SCAN+rVV10": 17.6}, "clean": {"r2SCAN": 22.2, "PBEsol": 23.7, "RPBE": 17.3, "r2SCAN+rVV10": 24.0}}, "cut": {"bonds_broken_in_the_cell": "3 Cu–Cu of 2.53 Å", "outermost_atoms": "1 Cu on both faces", "gap_between_its_atomic_planes_ang": 2.06}, "perfect_crystal_r2SCAN": {"space_group": "Fm-3m (225)", "conventional_cell_to_which_the_indices_refer": {"a_ang": 3.573}, "atoms": [{"element": "Cu", "neighbours_ang": "12 Cu at 2.527", "bader_charge_e": 0.0}]}, "guest_in_the_crystal_r2SCAN": {"distance_from_the_cut's_middle_ang": 0.0, "neighbours_ang": "6 Cu at 1.886, 6 H at 2.527", "bader_charge_e": -0.31, "expansion_along_the_normal_on_the_coarser_mesh_ang": 0.32, "that_on_the_finer_mesh_estimated_from_its_remaining_stress_ang": 0.35, "starts_on_the_coarser_mesh": [{"start": "one of the search's", "ended": "as the one given"}, {"start": "one of the search's", "energy_eV": 0.05, "distance_from_the_cut's_middle_ang": 0.4, "neighbours_ang": "4 Cu at 1.721, 6 H at 2.527, 2 Cu at 3.033, 5 Cu at 3.057, 2 Cu at 3.081"}, {"start": "a shake of the best", "energy_eV": 0.0}], "structure": {"cell_ang": [[2.527, 0.0, 0.0], [1.263, 2.188, 0.0], [-1.263, 0.729, 14.765]], "atoms_ang": ["Cu 1.243 0.676 1.203", "Cu 2.507 1.405 3.273", "Cu 3.770 2.134 5.333", "Cu 5.034 2.864 7.390", "Cu 6.297 3.593 9.447", "Cu 7.560 4.323 11.506", "Cu 8.824 5.052 13.577", "H 6.297 3.593 0.008"]}}, "guest_on_a_face_r2SCAN": {"face": "upper", "height_over_the_host's_outermost_atom_ang": 0.84, "neighbours_ang": "3 Cu at 1.684, 6 H at 2.527, 3 Cu at 3.037", "bader_charge_e": -0.26, "work_function_eV": {"upper_face": 4.87, "lower_face": 4.84}, "starts_on_the_coarser_mesh": [{"start": "one of the search's", "ended": "as the one given"}, {"start": "one of the search's", "energy_eV": 0.61, "face": "upper", "height_over_the_host's_outermost_atom_ang": -0.98, "neighbours_ang": "3 Cu at 1.760, 3 Cu at 2.048, 6 H at 2.527, 3 Cu at 3.079"}, {"start": "one of the search's", "energy_eV": 0.69, "face": "upper", "height_over_the_host's_outermost_atom_ang": -1.78, "neighbours_ang": "3 Cu at 1.730, 1 Cu at 1.779, 6 H at 2.527, 2 Cu at 3.044, 3 Cu at 3.062"}, {"start": "a shake of the best", "energy_eV": 0.0}], "structure": {"cell_ang": [[2.527, 0.0, 0.0], [1.263, 2.188, 0.0], [0.0, 0.0, 24.9]], "atoms_ang": ["Cu 1.262 0.730 6.304", "Cu 2.525 1.460 8.341", "Cu 3.789 2.189 10.390", "Cu 5.052 2.918 12.439", "Cu 6.315 3.648 14.494", "Cu 7.579 4.377 16.547", "Cu 8.842 5.107 18.678", "H 2.525 1.460 19.520"]}}, "clean_slab_r2SCAN": {"work_function_eV": 4.84, "largest_move_from_the_crystal's_sites_ang": 0.03}, "rigid_opening_with_guests_r2SCAN": {"columns": ["opening_ang", "energy_J_per_m2", "traction_GPa"], "rows": ["0 | 0.0 | -0.22", "0.25 | 0.19 | 13.0", "0.45 | 0.486 | 16.0", "0.51 | 0.582 | 16.1", "0.65 | 0.802 | 15.5", "0.9 | 1.155 | 12.8", "1.4 | 1.63 | 6.68", "2.2 | 1.943 | 1.9", "apart | 2.108 | –"]}, "rigid_opening_clean_r2SCAN": {"columns": ["opening_ang", "energy_J_per_m2", "traction_GPa"], "rows": ["0 | 0.0 | -0.08", "0.25 | 0.274 | 18.6", "0.45 | 0.696 | 22.2", "0.65 | 1.135 | 21.2", "0.9 | 1.623 | 17.7", "1.4 | 2.32 | 10.6", "2.2 | 2.868 | 4.16", "apart | 3.149 | –"]}, "run_times": ["r²SCAN relaxation of the crystal, in VASP (1 atoms): 227 s on 16 vCPUs (AMD EPYC).", "a search of cuts and their faces on the learned potential PET-MAD (7 atoms): 66 s on 16 vCPUs (Intel Xeon).", "r²SCAN relaxation of a slab, in VASP, 5 runs (7 to 8 atoms): 52 to 230 s each on 16 vCPUs (AMD EPYC).", "r²SCAN relaxation of a slab, from a shake, in VASP, 3 runs (7 to 8 atoms): 236 to 400 s each on 16 vCPUs (AMD EPYC).", "a search of faces in a wider cell on the learned potential PET-MAD (7 atoms): 79 s on 16 vCPUs (AMD EPYC).", "a search of a guest's sites on the learned potential PET-MAD (7 atoms): 44 s on 16 vCPUs (AMD EPYC).", "r²SCAN single point of the closed cell, in VASP, 3 runs (7 to 8 atoms): 65 to 190 s each on 16 vCPUs (AMD EPYC).", "r²SCAN single point of a slab, in VASP, 4 runs (7 to 8 atoms): 76 to 182 s each on 16 vCPUs (AMD EPYC).", "r²SCAN single point of a partly opened cut, in VASP, 13 runs (7 to 8 atoms): 100 to 125 s each on 16 vCPUs (AMD EPYC, Intel Xeon).", "PBEsol relaxation of the crystal, in VASP (1 atoms): 38 s on 16 vCPUs (AMD EPYC).", "PBEsol single point of the closed cell, in VASP, 2 runs (7 to 8 atoms): 56 to 107 s each on 16 vCPUs (AMD EPYC, Intel Xeon).", "PBEsol single point of a slab, in VASP, 4 runs (7 to 8 atoms): 40 to 77 s each on 16 vCPUs (AMD EPYC, Intel Xeon).", "PBEsol single point of a partly opened cut, in VASP, 2 runs (7 to 8 atoms): 58 to 67 s each on 16 vCPUs (AMD EPYC).", "RPBE relaxation of the crystal, in VASP (1 atoms): 43 s on 16 vCPUs (AMD EPYC).", "RPBE single point of the closed cell, in VASP, 2 runs (7 to 8 atoms): 90 to 105 s each on 16 vCPUs (AMD EPYC).", "RPBE single point of a slab, in VASP, 4 runs (7 to 8 atoms): 57 to 91 s each on 16 vCPUs (AMD EPYC, Intel Xeon).", "RPBE single point of a partly opened cut, in VASP, 2 runs (7 to 8 atoms): 46 to 60 s each on 16 vCPUs (AMD EPYC, Intel Xeon).", "r²SCAN+rVV10 single point of the closed cell, in VASP, 2 runs (7 to 8 atoms): 186 to 203 s each on 16 vCPUs (AMD EPYC).", "r²SCAN+rVV10 single point of a slab, in VASP, 4 runs (7 to 8 atoms): 97 to 182 s each on 16 vCPUs (AMD EPYC).", "r²SCAN+rVV10 single point of a partly opened cut, in VASP, 2 runs (7 to 8 atoms): 135 to 176 s each on 16 vCPUs (AMD EPYC).", "a search of a guest's sites under the faces on the learned potential PET-MAD (7 atoms): 21 s on 16 vCPUs (Intel Xeon).", "a search of a guest's sites in the crystal on the learned potential PET-MAD (7 atoms): 36 s on 16 vCPUs (Intel Xeon).", "r²SCAN relaxation of the crystal with its guest, in VASP, 2 runs (8 atoms): 77 to 149 s each on 16 vCPUs (AMD EPYC).", "r²SCAN relaxation of the crystal with its guest, from a shake, in VASP (8 atoms): 882 s on 16 vCPUs (AMD EPYC)."]}